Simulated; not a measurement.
{"material": "P-3m1 Sc₂C(01-11) on P-31m Li₂ZrF₆(10-10)", "family": "metals on semiconductors and insulators", "design": {"substrate": "Li2ZrF6", "film": "Sc2C", "fit": 1}, "method": "One abrupt interface between two stoichiometric slabs in vacuum, at 0 K, with the film strained to the substrate. Indices are on the axes of each space group's standard setting. Each crystal was relaxed beforehand in r²SCAN+rVV10 in VASP. The learned potential PET-MAD ranked its faces and endings, and with D3 chose the arrangement, and but for magnetic metals and some other magnets set the film's thinning and inner displacements and each slab's far face, which DFT holds as they are. r²SCAN+rVV10 in our DFT code (PAW, 480 eV, dipole correction) relaxed up to 6 Å on each side of the interface, and the same atoms of each slab alone, for up to three pairs of endings. The values are those of the pair with the highest work of separation less the cost of its two cuts, which is the potential's less what the bare slabs gain in DFT. Band edges are those of the unstrained bulk crystals in HSE06, plus any spin–orbit shift from r²SCAN in VASP, lined up by the atoms' potentials in each slab's middle, and followed to the interface along any field there.", "check_against_measurements": {"summary": "The barriers were compared with published measurements on 249 pairs, whatever face was measured and with a pair's two barriers related by its measured gap, and were 0.45 eV off for electrons and 0.53 for holes (root mean square), with the largest misses on wide gaps. Their differences between two substrates under one metal beat predicting none, though for electrons only narrowly without the gaps of over 5 eV, but those between two metals on one substrate didn't: they were 0.44 eV off against 0.38, though 70% of those measured at 0.2 eV or more had the right sign. The works were compared with those of 62 pairs, mostly from liquid drops on ceramics or glass and then raised by 28% (the median by which the solid metals' calculated surface energies exceed their liquids' measured surface tensions), and were 0.76 J/m² too high on average, most of all on nitrides, SiC and diamond, and their differences were worse than predicting none (1.04 against 0.54 J/m²). The dipole is unchecked. Where two metals' barriers were calculated to differ by 0.65 eV or more, the measured difference was typically a third of that, so a ranking of metals is the calculation's, and may not hold in real contacts. The 25 electron barriers that were calculated at 0.6 eV or less, with 1.5 eV or more for holes, were 0.5 eV too low on average. About a fifth of the library was added after this comparison: most of its magnets, ordered alloys and semimetals, every crystal of over 24 atoms, and those with Pr, Nd or a noble gas. Eleven electron barriers with those metals, seven of them Cr's, were then 0.77 eV off, or 0.43 without Cr on BN, which was 2.2 eV too low. Three more were stopped unfinished.", "properties": {"electron barrier": {"bar": "missed, with an error in a change of substrate of 0.63 eV, against a bar of 0.40 and 1.31 for predicting no change", "least_change_taken_as_resolved": "0.65 eV"}, "hole barrier": {"bar": "missed, with an error in a change of substrate of 0.80 eV, against a bar of 0.40 and 1.71 for predicting no change", "least_change_taken_as_resolved": "0.8 eV"}}, "failed": {"a barrier's change between two metals on one substrate": "an error of 0.44 eV, against a bar of 0.40 and 0.38 for predicting no change", "work of separation": "an error in a change of 1.04 J/m², against a bar of 0.45 and 0.54 for predicting no change"}}, "known_limit": "Against measurements of liquid metals on crystals with a gap, this method's works of separation did worse than predicting no change. They are those of ideal, clean faces, and can be many times the measured ones, above all on diamond, SiC and nitrides.", "warnings": ["Nothing tests how far the two crystals would react in time, or whether this interface could be grown. Other faces, endings or oxygen contents can give very different values."], "substrate": {"formula": "Li2ZrF6", "space_group": "P-31m", "lattice_lengths_A": [4.905, 4.905, 4.611], "face": "(10-10)", "cells_in_the_ending": 1, "outer_planes_before_relaxing": "LiF₂, ZrF₂ at 1.4 Å, LiF₂ at 2.8 Å", "on_the_relaxed_bare_face": "each element's outermost atom lies at a depth of 0.0 Å for F, 0.2 Å for Li and 1.4 Å for Zr", "hse06_gap_eV": 8.98, "r2scan_rvv10_gap_without_spin_orbit_coupling_eV": 7.45, "spin_orbit_coupling_included": true, "bare_ionisation_energy_eV": 10.41, "bare_electron_affinity_eV": 1.42}, "film": {"formula": "Sc2C", "space_group": "P-3m1", "lattice_lengths_A": [3.322, 3.322, 5.645], "face": "(01-11)", "cells_in_the_ending": 1, "outer_planes_before_relaxing": "ScC, Sc at 0.6 Å, ScC at 2.7 Å", "on_the_relaxed_bare_face": "each element's outermost atom lies at a depth of 0.0 Å for Sc and 0.2 Å for C", "note": "The lattice lengths are the unstrained crystal's, and the bare levels the strained film's.", "bare_work_function_eV": 3.16}, "fit": "3 cells of Sc₂C(01-11) on 3 of Li₂ZrF₆(10-10), with [1-213] along [1-213], in 67.8 Å² and 180 atoms; the film is strained by +4.8% and +2.5% in the plane and −1.8% along its normal", "values": {"electron_barrier_eV": 0.8, "hole_barrier_eV": 8.19, "work_of_separation_J_per_m2": 0.69, "shortest_distance_across_A": 2.12, "interface_dipole_eV": 0.94}, "standard_errors": {}, "definitions": {"electron_barrier_eV": "The substrate's conduction edge less the Fermi level.", "hole_barrier_eV": "The Fermi level less the substrate's valence edge.", "work_of_separation_J_per_m2": "The energy to part the interface into two relaxed slabs, with the film still strained.", "shortest_distance_across_A": "The shortest distance between an atom of the substrate and one of the film.", "interface_dipole_eV": "How far joining raises the film's levels against the substrate's, from where a common vacuum level puts them."}, "search": ["the learned potential PET-MAD, with D3's dispersion, relaxed 32 placings, and has a work of separation of 1.13 J/m² for this one", "Li₂ZrF₆ ends, before relaxing and in one cell of its face, in LiF₂, ZrF₂ at 1.4 Å, LiF₂ at 2.8 Å", "Sc₂C ends, before relaxing and in one cell of its face, in ScC, Sc at 0.6 Å, ScC at 2.7 Å"], "other_endings": [], "bonding": "shortest distance across 2.12 Å (Sc–F, the film's atom first); contacts within 1.17 times their covalent radii and 0.7 Å of both atoms' shortest: Sc–F 8.8 per nm² at 2.12–2.47 Å, C–Li 1.5 per nm² at 2.19 Å, Sc–Li 1.5 per nm² at 2.93 Å", "structure": {"cell_A": [[4.611, 4.905, 0.0], [-9.221, 4.905, 0.0], [0.0, 0.0, 46.08]], "symbols": "F F Li Zr F F Li F F F F Li Zr F F Li F F F F Li Zr F F Li F F F F Li Zr F F Li F F F F Li Zr F F Li F F F F Li Zr F F Li F F F F Li Zr F F Li F F F F Li Zr F F Li F F F F Li Zr F F Li F F F F Li Zr F F Li F F F F Li Zr F F Li F F F F Li Zr F F Li F F F F Li Zr F F Li F F F F Li Zr F F Li F F F F Li Zr F F Li F F Sc C Sc Sc C Sc Sc C Sc Sc C Sc Sc C Sc Sc C Sc Sc C Sc Sc C Sc Sc C Sc Sc C Sc Sc C Sc Sc C Sc Sc C Sc Sc C Sc Sc C Sc", "substrate_atoms": 135, "positions_from_the_learned_potential_A": [[-3.39, 5.87, 6.95], [-5.84, 3.94, 6.95], [-4.61, 7.36, 7.11], [-6.92, 4.91, 8.34], [-1.07, 6.51, 8.37], [-3.54, 8.21, 8.37], [-4.61, 7.36, 9.84], [-5.74, 4.09, 9.78], [-3.49, 5.71, 9.78], [-3.49, 8.17, 11.23], [-1.12, 6.54, 11.23], [4.61, 4.91, 11.22], [-2.31, 7.36, 12.66], [-5.73, 4.09, 12.66], [-3.5, 5.72, 12.66], [-4.61, 4.91, 14.07], [-1.11, 6.54, 14.07], [-3.5, 8.18, 14.07], [-3.5, 5.72, 15.49], [-5.73, 4.09, 15.49], [-4.61, 7.36, 15.49], [-6.92, 4.91, 16.9], [-1.11, 6.54, 16.9], [-3.5, 8.17, 16.9], [-4.61, 7.36, 18.32], [-5.73, 4.09, 18.32], [-3.5, 5.72, 18.32], [-3.5, 8.18, 19.73], [-1.11, 6.54, 19.73], [-4.61, 9.81, 19.74], [-2.31, 7.36, 21.15], [-5.73, 4.09, 21.15], [-3.5, 5.72, 21.15], [-4.6, 4.9, 22.48], [-1.13, 6.53, 22.62], [-3.47, 8.19, 22.63], [-3.54, 5.76, 24.05], [-5.67, 4.04, 24.01], [-4.63, 7.34, 23.89], [-2.32, 5.05, 25.45], [-1.03, 6.6, 25.41], [-3.58, 8.09, 25.41], [-4.79, 7.33, 26.71], [-5.86, 3.78, 26.86], [-3.44, 5.98, 26.93], [-8.0, 5.87, 6.95], [3.38, 3.94, 6.95], [-0.0, 2.46, 7.11], [2.3, 4.91, 8.34], [-5.68, 6.51, 8.37], [1.07, 3.3, 8.37], [-0.0, 2.46, 9.84], [3.48, 4.09, 9.78], [-8.1, 5.71, 9.78], [1.12, 3.27, 11.23], [-5.73, 6.54, 11.23], [-0.0, 4.91, 11.22], [-6.92, 7.36, 12.66], [3.5, 4.09, 12.66], [-8.11, 5.72, 12.66], [-0.0, 0.0, 14.07], [-5.73, 6.54, 14.07], [1.11, 3.27, 14.07], [-8.11, 5.72, 15.49], [3.5, 4.09, 15.49], [-0.0, 2.45, 15.49], [2.31, 4.91, 16.9], [-5.73, 6.54, 16.9], [1.11, 3.27, 16.9], [-0.0, 2.45, 18.32], [3.5, 4.09, 18.32], [-8.11, 5.72, 18.32], [1.11, 3.27, 19.73], [-5.73, 6.54, 19.73], [0.0, 4.91, 19.74], [-6.92, 7.36, 21.15], [3.5, 4.09, 21.15], [-8.11, 5.72, 21.15], [-0.01, 0.02, 22.48], [-5.76, 6.52, 22.63], [1.15, 3.27, 22.65], [-8.13, 5.7, 24.04], [3.52, 4.06, 24.11], [-0.02, 2.49, 23.99], [-6.95, 4.78, 25.33], [-5.83, 6.44, 25.51], [1.07, 3.36, 25.59], [-0.1, 2.63, 26.92], [3.24, 3.93, 27.05], [-8.22, 5.42, 26.81], [1.22, 5.87, 6.95], [-1.23, 3.94, 6.95], [-4.61, 2.46, 7.11], [-2.31, 4.91, 8.34], [-1.07, 1.6, 8.37], [-3.54, 3.3, 8.37], [-4.61, 2.46, 9.84], [-1.13, 4.09, 9.78], [1.12, 5.71, 9.78], [-3.49, 3.27, 11.23], [-1.12, 1.64, 11.23], [-4.61, 4.91, 11.22], [-2.31, 2.45, 12.66], [-1.11, 4.09, 12.66], [1.11, 5.72, 12.66], [0.0, 4.91, 14.07], [-1.11, 1.63, 14.07], [-3.5, 3.27, 14.07], [1.11, 5.72, 15.49], [-1.11, 4.09, 15.49], [-0.0, 7.36, 15.49], [-2.31, 4.91, 16.9], [-1.11, 1.64, 16.9], [-3.5, 3.27, 16.9], [-4.61, 2.45, 18.32], [-1.11, 4.09, 18.32], [1.11, 5.72, 18.32], [-3.5, 3.27, 19.73], [-1.11, 1.63, 19.73], [-4.61, 4.91, 19.74], [-2.31, 2.45, 21.15], [-1.11, 4.09, 21.15], [1.11, 5.72, 21.15], [-0.01, 4.89, 22.5], [-1.15, 1.64, 22.65], [-3.46, 3.28, 22.62], [1.12, 5.74, 24.14], [-1.12, 4.14, 24.13], [-4.57, 2.45, 23.89], [2.35, 4.91, 25.45], [-1.07, 1.64, 25.54], [-3.42, 3.36, 25.48], [-4.44, 2.44, 26.63], [-1.08, 4.42, 26.97], [1.45, 5.98, 27.06], [-2.88, 4.62, 39.13], [-5.07, 4.21, 38.94], [0.35, 6.94, 38.78], [-5.06, 4.24, 36.73], [0.36, 6.96, 36.56], [-1.9, 6.43, 36.33], [0.42, 7.09, 34.33], [-1.83, 6.56, 34.06], [-1.01, 4.39, 33.79], [-1.78, 6.65, 31.78], [-0.99, 4.46, 31.56], [-3.24, 3.92, 31.44], [-1.01, 4.51, 29.3], [-0.16, 2.37, 29.1], [-5.53, 3.66, 29.03], [-5.96, 6.26, 39.13], [-8.15, 5.85, 38.94], [-2.73, 8.57, 38.78], [-8.13, 5.88, 36.73], [-2.72, 8.59, 36.56], [-4.97, 8.07, 36.33], [-2.65, 8.72, 34.33], [-4.9, 8.19, 34.06], [-4.09, 6.02, 33.79], [-4.82, 8.31, 31.79], [-4.02, 6.11, 31.59], [-6.29, 5.63, 31.42], [-3.95, 6.14, 29.37], [-3.33, 3.85, 29.23], [-8.43, 5.29, 28.92], [0.19, 2.99, 39.13], [-2.0, 2.58, 38.94], [3.42, 5.3, 38.78], [-1.98, 2.61, 36.73], [3.43, 5.32, 36.56], [1.18, 4.8, 36.33], [3.5, 5.45, 34.33], [1.25, 4.92, 34.06], [2.06, 2.75, 33.79], [1.29, 5.03, 31.79], [2.11, 2.87, 31.58], [-0.16, 2.32, 31.36], [2.23, 3.0, 29.39], [-6.22, 5.78, 29.23], [-2.44, 1.86, 29.03]], "relaxed_positions_A": [[-3.39, 5.87, 6.95], [-5.84, 3.94, 6.95], [-4.61, 7.36, 7.11], [-6.92, 4.91, 8.34], [-1.07, 6.51, 8.37], [-3.54, 8.21, 8.37], [-4.61, 7.36, 9.84], [-5.74, 4.09, 9.78], [-3.49, 5.71, 9.78], [-3.49, 8.17, 11.23], [-1.12, 6.54, 11.23], [4.61, 4.91, 11.22], [-2.31, 7.36, 12.66], [-5.73, 4.09, 12.66], [-3.5, 5.72, 12.66], [-4.61, 4.91, 14.07], [-1.11, 6.54, 14.07], [-3.5, 8.18, 14.07], [-3.5, 5.72, 15.49], [-5.73, 4.09, 15.49], [-4.61, 7.36, 15.49], [-6.92, 4.91, 16.9], [-1.11, 6.54, 16.9], [-3.5, 8.17, 16.9], [-4.61, 7.36, 18.32], [-5.73, 4.09, 18.32], [-3.5, 5.72, 18.32], [-3.5, 8.18, 19.73], [-1.11, 6.54, 19.73], [-4.61, 9.81, 19.74], [-2.31, 7.36, 21.15], [-5.73, 4.09, 21.15], [-3.5, 5.72, 21.15], [-4.67, 4.91, 22.6], [-1.11, 6.55, 22.57], [-3.49, 8.18, 22.57], [-3.51, 5.76, 23.99], [-5.74, 4.12, 24.12], [-4.6, 7.35, 23.97], [-2.33, 4.98, 25.42], [-1.01, 6.49, 25.32], [-3.52, 8.16, 25.4], [-4.72, 7.45, 26.7], [-5.64, 3.63, 26.76], [-3.48, 5.93, 26.82], [-8.0, 5.87, 6.95], [3.38, 3.94, 6.95], [-0.0, 2.46, 7.11], [2.3, 4.91, 8.34], [-5.68, 6.51, 8.37], [1.07, 3.3, 8.37], [-0.0, 2.46, 9.84], [3.48, 4.09, 9.78], [-8.1, 5.71, 9.78], [1.12, 3.27, 11.23], [-5.73, 6.54, 11.23], [-0.0, 4.91, 11.22], [-6.92, 7.36, 12.66], [3.5, 4.09, 12.66], [-8.11, 5.72, 12.66], [0.0, 0.0, 14.07], [-5.73, 6.54, 14.07], [1.11, 3.27, 14.07], [-8.11, 5.72, 15.49], [3.5, 4.09, 15.49], [0.0, 2.45, 15.49], [2.31, 4.91, 16.9], [-5.73, 6.54, 16.9], [1.11, 3.27, 16.9], [0.0, 2.45, 18.32], [3.5, 4.09, 18.32], [-8.11, 5.72, 18.32], [1.11, 3.27, 19.73], [-5.73, 6.54, 19.73], [0.0, 4.91, 19.74], [-6.92, 7.36, 21.15], [3.5, 4.09, 21.15], [-8.11, 5.72, 21.15], [0.09, 0.02, 22.62], [-5.73, 6.56, 22.57], [1.13, 3.26, 22.6], [-8.04, 5.7, 24.13], [3.54, 4.09, 24.05], [0.03, 2.44, 24.02], [-6.9, 4.88, 25.65], [-5.77, 6.55, 25.45], [1.04, 3.35, 25.48], [-0.11, 2.53, 26.81], [3.08, 3.87, 27.05], [-8.57, 5.52, 26.69], [1.22, 5.87, 6.95], [-1.23, 3.94, 6.95], [-4.61, 2.46, 7.11], [-2.31, 4.91, 8.34], [-1.07, 1.6, 8.37], [-3.54, 3.3, 8.37], [-4.61, 2.46, 9.84], [-1.13, 4.09, 9.78], [1.12, 5.71, 9.78], [-3.49, 3.27, 11.23], [-1.12, 1.64, 11.23], [-4.61, 4.91, 11.22], [-2.31, 2.45, 12.66], [-1.11, 4.09, 12.66], [1.11, 5.72, 12.66], [0.0, 4.91, 14.07], [-1.11, 1.63, 14.07], [-3.5, 3.27, 14.07], [1.11, 5.72, 15.49], [-1.11, 4.09, 15.49], [0.0, 7.36, 15.49], [-2.31, 4.91, 16.9], [-1.11, 1.64, 16.9], [-3.5, 3.27, 16.9], [-4.61, 2.45, 18.32], [-1.11, 4.09, 18.32], [1.11, 5.72, 18.32], [-3.5, 3.27, 19.73], [-1.11, 1.63, 19.73], [-4.61, 4.91, 19.74], [-2.31, 2.45, 21.15], [-1.11, 4.09, 21.15], [1.11, 5.72, 21.15], [-0.02, 4.89, 22.59], [-1.11, 1.64, 22.57], [-3.51, 3.28, 22.56], [1.12, 5.69, 24.05], [-1.15, 4.12, 24.02], [-4.64, 2.51, 23.92], [2.35, 4.9, 25.41], [-1.18, 1.7, 25.38], [-3.42, 3.29, 25.34], [-4.39, 2.33, 26.54], [-1.05, 4.34, 26.87], [1.48, 5.96, 27.0], [-2.88, 4.58, 38.96], [-5.07, 4.17, 38.77], [0.35, 6.89, 38.6], [-5.05, 4.2, 36.56], [0.37, 6.92, 36.39], [-1.89, 6.39, 36.15], [0.43, 7.05, 34.16], [-1.82, 6.52, 33.89], [-1.01, 4.34, 33.62], [-1.75, 6.62, 31.63], [-0.98, 4.43, 31.42], [-3.24, 3.92, 31.27], [-0.98, 4.47, 29.16], [-0.18, 2.34, 29.0], [-5.56, 3.6, 28.87], [-5.95, 6.21, 38.96], [-8.14, 5.81, 38.77], [-2.72, 8.53, 38.6], [-8.12, 5.84, 36.56], [-2.71, 8.55, 36.39], [-4.96, 8.03, 36.15], [-2.64, 8.68, 34.16], [-4.9, 8.15, 33.89], [-4.08, 5.98, 33.62], [-4.81, 8.28, 31.62], [-4.03, 6.08, 31.4], [-6.28, 5.62, 31.2], [-3.9, 6.1, 29.17], [-3.33, 3.83, 29.09], [-8.48, 5.25, 28.8], [0.2, 2.94, 38.96], [-1.99, 2.54, 38.77], [3.43, 5.26, 38.6], [-1.98, 2.57, 36.56], [3.44, 5.28, 36.39], [1.19, 4.76, 36.15], [3.51, 5.41, 34.16], [1.25, 4.88, 33.89], [2.07, 2.71, 33.62], [1.3, 4.99, 31.64], [2.13, 2.82, 31.4], [-0.14, 2.3, 31.21], [2.22, 2.99, 29.18], [-6.28, 5.72, 28.93], [-2.46, 1.83, 28.96]], "largest_force_eV_per_A": 0.05}, "run_times": ["structure search with the learned potential PET-MAD and D3 (180 atoms): 276 s on 16 vCPUs (Intel Xeon).", "r²SCAN+rVV10 potentials and edges of a bulk crystal in our DFT code (9 atoms): 6 s on 16 vCPUs (AMD EPYC).", "HSE06 band edges of a bulk crystal in our DFT code (9 atoms): 6 s on 16 vCPUs (AMD EPYC).", "r²SCAN+rVV10 relaxation of a slab in our DFT code, 3 runs (45 to 180 atoms): 43 to 1,047 s each on 16 vCPUs (AMD EPYC, Intel Xeon).", "r²SCAN+rVV10 single point of a slab in our DFT code (180 atoms): 278 s on 60 vCPUs (Intel Xeon).", "r²SCAN+rVV10 single point of a slab in our DFT code, 2 runs (45 to 135 atoms): 36 to 137 s each on 16 vCPUs (Intel Xeon)."]}